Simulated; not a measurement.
{"formula": "Zr3SnO4F6", "space_group": "Fm-3m", "property": "phonon spectrum", "method": {"name": "harmonic phonons by finite displacements in r²SCAN", "program": "Our DFT code for the forces and phonopy 4.13 for the interpolation, with our own scripts for the force constants and sums", "known_error": "In our tests of r²SCAN, 11 of 136 crystals with a measured structure had an imaginary mode, and in 7 crystals whose lowest mode was at 20i to 73i cm⁻¹, VASP's lay within 9 cm⁻¹ of it."}, "notes": ["The force constants are from frozen waves at 3 distinct wavevectors, on a superlattice that is at least 15 Å across.", "The LO–TO splitting is from Born charges and ε∞ found by perturbation theory in our DFT code with r²SCAN.", "The zone's boundary is listed only where a wave doubles the cell.", "The dispersion's lines are in the reciprocal axes of the conventional cell, and run from Γ up to the wave that doubles the primitive cell. A point with * is interpolated, which is least sure for the lowest branches, and can make a real mode imaginary. At ζ = 0 the longitudinal modes have their shift for that direction. A mode with * that lies below the lowest calculated one may be the interpolation's own error.", "A negative frequency is an imaginary one.", "The values leave out spin–orbit coupling.", "The remaining notes are on the crystal's structure and ground state.", "The gap in r²SCAN is typically 20 to 30% too narrow, by our tests."], "caution": "Some of these results are doubtful; see the notes after them.", "structure": {"cell": {"a": 10.917}, "sites": [["Zr", "24e", 0.2764, 0, 0], ["Sn", "8c", 0.25, 0.25, 0.25], ["O", "32f", 0.3831, 0.3831, 0.3831], ["F", "48h", 0, 0.1639, 0.1639]], "relaxed_in": "r²SCAN", "starting_structure": "a guess, made by putting other elements into another crystal's structure, and relaxing or resizing it with learned potentials"}, "values": {"has_imaginary_modes": true, "most_imaginary_frequency_cm-1": -87, "most_imaginary_at": "X", "highest_frequency_cm-1": 669, "optical_frequencies_at_gamma_cm-1": [-22, -22, -22, 34, 34, 34, 123, 123, 123, 149, 149, 149, 174, 174, 178, 178, 185, 185, 185, 198, 198, 198, 203, 203, 203, 220, 220, 220, 222, 222, 222, 222, 222, 293, 303, 303, 303, 309, 328, 328, 328, 328, 349, 349, 349, 363, 363, 363, 368, 368, 368, 370, 380, 380, 380, 383, 383, 383, 404, 404, 425, 428, 428, 428, 431, 431, 453, 453, 453, 531, 531, 531, 537, 560, 560, 560, 610, 610, 610, 660, 660], "frequencies_at_zone_boundary_cm-1": {"X": [-87, -9, -9, 48, 48, 75, 104, 107, 107, 132, 132, 150, 151, 152, 152, 174, 178, 182, 182, 184, 184, 188, 188, 193, 194, 207, 208, 210, 220, 221, 237, 248, 248, 248, 250, 250, 253, 264, 281, 291, 291, 322, 323, 323, 332, 332, 335, 338, 344, 344, 345, 350, 365, 365, 374, 381, 383, 383, 394, 408, 408, 409, 410, 419, 421, 421, 434, 437, 437, 472, 480, 514, 525, 525, 535, 560, 560, 560, 574, 624, 624, 655, 662, 669], "L": [-31, -17, -17, 34, 34, 78, 91, 91, 109, 109, 137, 147, 153, 162, 162, 163, 163, 184, 184, 185, 193, 193, 196, 196, 203, 205, 205, 207, 212, 212, 216, 220, 229, 245, 245, 253, 253, 284, 284, 296, 309, 323, 330, 330, 331, 331, 341, 344, 350, 350, 360, 363, 364, 366, 366, 375, 375, 400, 400, 402, 402, 407, 408, 408, 410, 434, 434, 440, 440, 450, 501, 502, 528, 528, 533, 560, 560, 560, 579, 624, 624, 639, 663, 663]}, "dispersion_cm-1": {"(ζ, 0, 0)": {"ζ = 0": [-22, -22, -22, 0, 0, 0, 34, 34, 83, 123, 123, 123, 149, 149, 149, 174, 174, 178, 178, 185, 185, 185, 198, 198, 198, 203, 203, 220, 220, 220, 222, 222, 222, 222, 222, 238, 293, 303, 303, 303, 309, 328, 329, 329, 334, 349, 349, 349, 363, 363, 363, 368, 368, 370, 380, 380, 380, 383, 383, 383, 404, 404, 425, 428, 428, 428, 431, 431, 448, 453, 453, 531, 531, 531, 537, 560, 560, 560, 575, 610, 610, 638, 660, 660], "ζ = 1/2*": [-55, -20, -20, 40, 40, 68, 68, 71, 113, 116, 135, 135, 150, 153, 153, 171, 174, 174, 174, 187, 191, 191, 193, 196, 201, 203, 206, 206, 215, 215, 216, 218, 236, 243, 245, 245, 267, 294, 299, 300, 300, 325, 326, 326, 333, 337, 347, 347, 353, 353, 359, 362, 365, 365, 367, 377, 377, 382, 397, 397, 398, 412, 419, 421, 421, 422, 431, 448, 448, 458, 460, 527, 528, 528, 533, 560, 560, 560, 576, 617, 617, 647, 661, 664], "ζ = 1": [-87, -9, -9, 48, 48, 75, 104, 107, 107, 132, 132, 150, 151, 152, 152, 174, 178, 182, 182, 184, 184, 188, 188, 193, 194, 207, 208, 210, 220, 221, 237, 248, 248, 248, 250, 250, 253, 264, 281, 291, 291, 322, 323, 323, 332, 332, 335, 338, 344, 344, 345, 350, 365, 365, 374, 381, 383, 383, 394, 408, 408, 409, 410, 419, 421, 421, 434, 437, 437, 472, 480, 514, 525, 525, 535, 560, 560, 560, 574, 624, 624, 655, 662, 669]}, "(ζ, ζ, 0)": {"ζ = 0": [-22, -22, -22, 0, 0, 0, 34, 34, 83, 123, 123, 123, 149, 149, 149, 174, 174, 178, 178, 185, 185, 185, 198, 198, 198, 203, 203, 220, 220, 220, 222, 222, 222, 222, 222, 238, 293, 303, 303, 303, 309, 328, 329, 329, 334, 349, 349, 349, 363, 363, 363, 368, 368, 370, 380, 380, 380, 383, 383, 383, 404, 404, 425, 428, 428, 428, 431, 431, 448, 453, 453, 531, 531, 531, 537, 560, 560, 560, 575, 610, 610, 638, 660, 660], "ζ = 1/2*": [-68, -24, 34, 49, 49, 71, 87, 92, 123, 128, 128, 142, 148, 154, 154, 165, 170, 173, 179, 190, 190, 195, 195, 196, 201, 204, 208, 211, 213, 214, 218, 223, 229, 241, 242, 254, 272, 278, 292, 293, 302, 322, 327, 331, 333, 335, 341, 345, 349, 351, 354, 360, 365, 365, 367, 368, 382, 390, 400, 401, 405, 407, 408, 418, 421, 424, 431, 437, 440, 462, 484, 515, 528, 530, 531, 559, 560, 560, 578, 624, 627, 637, 663, 664], "ζ = 5/6*": [-88, -13, 32, 46, 53, 72, 107, 109, 116, 129, 131, 140, 149, 151, 157, 168, 180, 180, 183, 184, 187, 187, 195, 195, 196, 207, 209, 209, 218, 220, 231, 236, 236, 244, 253, 260, 263, 270, 282, 284, 294, 321, 325, 327, 333, 334, 334, 339, 340, 344, 347, 347, 365, 367, 373, 378, 382, 385, 397, 401, 408, 412, 415, 418, 419, 423, 430, 431, 436, 471, 487, 511, 525, 526, 534, 559, 560, 560, 576, 625, 626, 650, 662, 668], "ζ = 1": [-87, -9, -9, 48, 48, 75, 104, 107, 107, 132, 132, 150, 151, 152, 152, 174, 178, 182, 182, 184, 184, 188, 188, 193, 194, 207, 208, 210, 220, 221, 237, 248, 248, 248, 250, 250, 253, 264, 281, 291, 291, 322, 323, 323, 332, 332, 335, 338, 344, 344, 345, 350, 365, 365, 374, 381, 383, 383, 394, 408, 408, 409, 410, 419, 421, 421, 434, 437, 437, 472, 480, 514, 525, 525, 535, 560, 560, 560, 574, 624, 624, 655, 662, 669]}, "(ζ, ζ, ζ)": {"ζ = 0": [-22, -22, -22, 0, 0, 0, 34, 34, 83, 123, 123, 123, 149, 149, 149, 174, 174, 178, 178, 185, 185, 185, 198, 198, 198, 203, 203, 220, 220, 220, 222, 222, 222, 222, 222, 238, 293, 303, 303, 303, 309, 328, 329, 329, 334, 349, 349, 349, 363, 363, 363, 368, 368, 370, 380, 380, 380, 383, 383, 383, 404, 404, 425, 428, 428, 428, 431, 431, 448, 453, 453, 531, 531, 531, 537, 560, 560, 560, 575, 610, 610, 638, 660, 660], "ζ = 1/4*": [-23, -22, -22, 30, 30, 59, 59, 71, 107, 123, 123, 129, 149, 154, 154, 170, 170, 178, 182, 182, 187, 187, 196, 196, 199, 208, 208, 214, 214, 215, 216, 218, 218, 233, 248, 248, 267, 297, 297, 303, 306, 325, 328, 328, 335, 340, 340, 352, 361, 361, 363, 363, 365, 365, 367, 375, 375, 389, 389, 392, 405, 405, 419, 419, 423, 431, 431, 446, 448, 448, 464, 527, 530, 530, 532, 560, 560, 560, 577, 617, 617, 638, 662, 662], "ζ = 1/2": [-31, -17, -17, 34, 34, 78, 91, 91, 109, 109, 137, 147, 153, 162, 162, 163, 163, 184, 184, 185, 193, 193, 196, 196, 203, 205, 205, 207, 212, 212, 216, 220, 229, 245, 245, 253, 253, 284, 284, 296, 309, 323, 330, 330, 331, 331, 341, 344, 350, 350, 360, 363, 364, 366, 366, 375, 375, 400, 400, 402, 402, 407, 408, 408, 410, 434, 434, 440, 440, 450, 501, 502, 528, 528, 533, 560, 560, 560, 579, 624, 624, 639, 663, 663]}}, "density_of_states": {"bin_width_cm-1": 40, "percent_of_modes": [2, 4, 3, 7, 11, 11, 5, 4, 12, 9, 11, 3, 2, 6, 3, 3, 3], "percent_imaginary": 2.3}, "mean_frequency_cm-1": null, "zero_point_energy_meV_per_atom": null, "vibrational_entropy_J_per_K_mol_atoms": null, "isochoric_heat_capacity_J_per_K_mol_atoms": null}, "ground_state": {"method": "r²SCAN", "program": "our DFT code", "energy_above_hull_meV_per_atom": 0, "magnetic_order": "none"}, "notes_on_the_results": {"notes": ["There are imaginary modes at 3 of the 3 wavevectors that were calculated. The lowest calculated mode is 87i cm⁻¹ at X. It has 71% of its kinetic energy on Sn and 28% on O. Sn moves furthest. So the crystal would distort at 0 K, unless zero-point motion prevents it. Heat can make such a structure stable, which harmonic phonons can't show.", "The optical frequencies at Γ are without the shift of the longitudinal modes, which takes none above the highest.", "The sums over the modes don't count as values, since they need every mode to be real. With every imaginary mode, which is 2.3% of all, taken as a real one of the same size, the sums over the zone give a mean frequency of 313 cm⁻¹, a zero-point energy of 58.2 meV per atom, and at 298 K an entropy of 22.1 and a heat capacity of 20.2 J/(K·mol of atoms). The lowest gap in the spectrum runs from 309 to 321 cm⁻¹."]}, "run_times": {"this_property": ["Our DFT code, r²SCAN single point (28 atoms, 4×4×4 k-mesh): 11 s on 4 vCPUs (AMD EPYC).", "Our DFT code, r²SCAN single point, 24 runs: from 14 s (28 atoms, 4×4×4 k-mesh) to 85 s (56 atoms, 32 k-points) on 16 vCPUs (AMD EPYC), summing to 12 min.", "Our DFT code, r²SCAN DFPT permittivity and Born charges with their ground state (28 atoms, 3×3×3 k-mesh, further k-points of its own for the field's response): 17 s on 16 vCPUs (AMD EPYC).", "phonopy, phonon spectrum and thermal properties from given force constants (28 atoms): 6 s on 4 vCPUs (AMD EPYC).", "phonopy, phonon density of states from given force constants (28 atoms): 3 s on 4 vCPUs (AMD EPYC).", "phonopy, phonon dispersion from given force constants (28 atoms): 2 s on 4 vCPUs (AMD EPYC).", "Together these used 3.2 vCPU-hours."]}}